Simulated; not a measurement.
{"formula": "Mn2Pt9As", "space_group": "P4/mmm", "property": "magnetic ground state among collinear orders", "method": {"name": "r²SCAN", "program": "dft", "known_error": "On metals of V to Ni other than oxides and halides in our tests, it told rightly whether a magnet has a net moment or is an antiferromagnet in 82 of 96, made strong magnets' net moments 14% too large on average, and gave moments to 13 of 22 that have no magnetic order. Its competing phases and elements may have used any of our builds. Put on one zero, their energies agreed within 0.13 meV per atom in nine of ten, but about one magnetic run in fifty ended in another state."}, "notes": ["The moments are spins alone, and a site's is that within a sphere whose radius is about 0.4 of its atom's shortest bond.", "A label such as Pt1 counts that element's sites, in the structure's order.", "The values with spin–orbit coupling rest on a further run, with no atom moved and the spins started along c. All the others leave it out.", "The polarisation is averaged over about 0.1 eV.", "Moments that are too large can reverse the polarisation's sign, as they do in iron.", "In our tests r²SCAN made most magnetic metals' net moments too large, a few by over half. A weak moment can be several times too large, and even a large one may not be real."], "caution": "Some of these results are doubtful; see the notes after them.", "values": {"magnetic_order": "ferromagnetic", "kind_of_order_is_decided_in_this_method": false, "net_moment_μB_per_formula_unit": 10.14, "magnetisation_T": 0.65, "site_moments_μB": {"Mn": 4.13, "Pt1": 0.13, "Pt2": 0.27, "Pt3": 0.25, "Pt4": 0.18}, "spin_polarisation_at_fermi_level_percent": 12, "with_spin_orbit": {"sizes_of_spin_moments_μB": {"Mn": 4.11, "Pt": {"from": 0.12, "to": 0.23}}, "net_spin_moment_μB_per_formula_unit": 9.89}, "without_it_on_the_same_k_points": {"sizes_of_spin_moments_μB": {"Mn": 4.12, "Pt": {"from": 0.14, "to": 0.27}}, "net_spin_moment_μB_per_formula_unit": 10.22}, "list_of_orders": [{"order": "parallel spins", "energy_meV_per_magnetic_atom": 0}, {"order": "spins opposed in none of the Mn–Mn pairs at 3.88 Å, none at 3.91 Å and all at 8.04 Å", "energy_meV_per_magnetic_atom": 1.1}, {"order": "spins opposed in all of the Mn–Mn pairs at 3.88 Å, half at 3.91 Å and all at 8.04 Å", "energy_meV_per_magnetic_atom": 9.3}, {"order": "spins opposed in all of the Mn–Mn pairs at 3.88 Å, none at 3.91 Å and none at 8.04 Å", "energy_meV_per_magnetic_atom": 13.4}]}, "structure": {"cell": {"a": 3.91, "c": 11.923}, "sites": [["Mn", "2g", 0, 0, 0.3373], ["Pt", "1c", 0.5, 0.5, 0], ["Pt", "2e", 0, 0.5, 0.5], ["Pt", "2h", 0.5, 0.5, 0.3353], ["Pt", "4i", 0, 0.5, 0.1715], ["As", "1a", 0, 0, 0]], "relaxed_in": "r²SCAN", "starting_structure": "a guess, made by putting other elements into a known structure and scaling its cell"}, "ground_state": {"method": "r²SCAN", "program": "dft", "energy_above_hull_meV_per_atom": 88}, "notes_on_the_results": {"notes": ["By their coarse meshes of k-points, the list's energies can be several meV off.", "The magnetic order is undecided, since the lowest states are too close to rank with confidence. One of them has opposed spins and no net moment, and the values are for another.", "This is the lowest state found from 13 collinear starts. The list's distances and energies, per Mn, are from rougher runs with fewer k-points, on the structure relaxed from parallel spins. With the two compared states relaxed and with the full k-points, the best other state lies 3.9 meV per Mn higher. The list leaves out further states, from +17.5 up."]}}